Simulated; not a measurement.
{"reaction": "SiCl(CH3)3 + H → SiCl(CH2)(CH3)2 + H2", "what": "Abstraction in the gas: H takes H from C.", "about": "One reaction of two uncharged molecules in the gas. The first is a precursor for atomic layer or chemical vapour deposition, a fragment of one or the product of its earlier exchanges, and the other a co-reactant, etchant, by-product or radical that it may meet. Such reactions run where doses overlap, and are only analogues of those on a surface. The reaction was listed by rule, so the same pair may react faster in another way, and its molecules may never have been made. Each is taken as a monomer, though some, such as BH3 and many of Al's, dimerise. Formulas show which atoms are joined, and no multiple bonds.", "method": {"program": "PySCF 2.15.1, in Gaussian basis sets with density fitting. Elements beyond Kr have scalar-relativistic core potentials, and lighter ones no relativity.", "search": "The learned potential OrbMol-v2 searched each molecule's shapes, conformers and spins. It sought the path from random guesses with the bonds half made, and by drawing the free molecules together, and followed each saddle down on both sides. Isomers of one complex are taken to interconvert freely.", "structures": "The lowest few forms of each molecule and the lowest path's saddles were relaxed in ωB97X-D3(BJ), in def2-TZVP with def2-SVP on C and H. So were that path's intermediates, and the reactants' complex and the deepest one where the potential binds them by over 34 kJ/mol, in one whole spin. That functional also gave the harmonic vibrations (by finite differences), the dipoles, the Mayer bond orders and the Hirshfeld charges, whose free atoms are spherical, spin-restricted Hartree–Fock ones.", "energies": "Single points on those structures in def2-TZVPD, with no counterpoise correction. ωB97M-V is the main method, and each molecule has the spin that is lowest in it. Open shells are unrestricted, and so is a singlet saddle, pair's complex or molecule with a partly filled d shell, where ωB97X-D3(BJ) finds that lower. Those states were tested for stability only in that functional, from which the others start. The d⁰ molecules of Cr, Ru and Os were tested too, unless a doubt says otherwise, but are taken as open shells only where all four functionals prefer that by 8 kJ/mol or more, since exact exchange favours it. Other singlet molecules are restricted and untested. r²SCAN has no exact exchange, and usually puts barriers too low. Spin–orbit coupling is left out, but for the levels of free O, OH and halogen atoms, which are from separate first-order PBE0 runs in our DFT code.", "CCSD(T)": "On restricted Hartree–Fock orbitals with a frozen core, in def2-TZVPP, plus MP2's change on going to def2-QZVPP. It isn't extrapolated to a complete basis. Transition metals' outer s and p shells, and the d shells of Ga to Br and In to I, are correlated in these valence bases with no counterpoise correction, which overbinds their saddles and complexes (by up to 26 kJ/mol, or 39%, in a few tests in MP2).", "thermal_terms": "Ideal gases at 1 bar, of rigid rotors with unscaled harmonic vibrations, each in one conformer. The entropy of modes under about 100 cm⁻¹ is damped by Grimme's formula. All the methods share these terms.", "rates": "Transition-state theory from the free reactants over each saddle, with Eckart's tunnelling. That is in series with their meeting, as hard spheres 5 Å across, and with the products' parting, by detailed balance with such a meeting (or for a single product, with its falling apart at kT/h). They're forward rates, in the limit of high pressure, with any complex in a steady state. An error of 10 kJ/mol changes one eightfold at 300 °C. The shared entropies' error can be tenfold too, and isn't in the spread."}, "known_errors": ["Against measurements on small molecules, ωB97M-V missed three of our five marks. Its reaction enthalpies are off by 7 kJ/mol on average (8%) in 27 cases with no transition metal, which passed, and by 20 (24%) in 14 with one, which missed. Its 16 rates of abstraction are off threefold on average, which passed. Its 12 other rates are off twentyfold, and their changes between like cases by 106%, which missed. The worst are its only two of transition metals: Ti(NMe2)4 with NH3 is ten million times too slow, for no known reason, and Fe(CO)4 with H2, which changes spin, 20,000 times too fast. Its 20 activation energies are off by 7 kJ/mol (42%), which missed. In that order CCSD(T), which lacks that Ti case, is off by 6%, 16%, elevenfold, eightfold and 21%. Four more cases have no calculated rate. Nearly all the rates are of silanes and germanes, and none is of Mo, W, Ru, Rh or Ir, nor of an exchange between centres, a silylation, an addition to an oxo or a transfer of O.", "In 47 random cases with a rate, most of them small, a separate search from other random starts gave one over ten times higher in 1 (2%), by 300,000 times, and over ten times lower in 2.", "DFT refines only the potential's lowest saddle for a stage, unless that fails. "], "molecules": {"SiCl(CH3)3": {"spin": "singlet", "reacting_bonds": ["C–H 1.10 Å, order 0.93"], "charges_e": ["C -0.24"], "dipole_D": 2.32, "symmetry_number": 3}, "H": {"spin": "doublet", "dipole_D": 0.0, "symmetry_number": 1}, "SiCl(CH2)(CH3)2": {"spin": "doublet", "dipole_D": 2.28, "symmetry_number": 1}, "H2": {"spin": "singlet", "reacting_bonds": ["H–H 0.76 Å, order 1.00"], "dipole_D": 0.0, "symmetry_number": 2}}, "reaction_enthalpy_at_298_K_kJ_mol": {"ωB97M-V": -4.8, "PW6B95-D3(BJ)": -7.4, "PBE0-D3(BJ)": -1.8, "r²SCAN-D4": -21.1, "CCSD(T)": -10.3, "range": "19.3 kJ/mol, 213% of their mean size", "signs": "too near zero to tell"}, "of_which_zero_point_kJ_mol": -9.4, "reaction_entropy_at_298_K_J_mol_K": 33.9, "ωB97M-V_reaction_free_energy_at_1_bar_kJ_mol": {"100 °C": -17.4, "200 °C": -20.8, "300 °C": -24.2, "400 °C": -27.7}, "paths": [{"whole_spin": "doublet", "tries": 160, "path": "The lowest found. A lower one may exist.", "stages": [{"saddle_between": "the reactants' complex and the products' complex, by descents on the potential, whose saddle is like this one", "imaginary_mode_cm-1": "1445i", "enthalpy_over_the_free_reactants_at_298_K_kJ_mol": {"ωB97M-V": 38.5, "PW6B95-D3(BJ)": 29.8, "PBE0-D3(BJ)": 26.1, "r²SCAN-D4": 9.9, "CCSD(T)": 38.9, "range": "29.0 kJ/mol, 101% of their mean size", "signs": "agree"}, "of_which_zero_point_kJ_mol": -6.0, "entropy_at_298_K_J_mol_K": -86.8, "parting": ["C–H 1.38 Å, order 0.44"], "forming": ["H–H 0.94 Å, order 0.52"], "charge_on_the_first_reactants_atoms_e": 0.02, "spin_on_them": 0.59, "structure_Å": "C 0.00 0.00 0.00; H 0.16 -0.41 -1.01; H 0.45 -0.69 0.73; H 0.53 0.96 0.07; Si -1.81 0.21 0.35; C -2.12 0.95 2.03; H -1.62 1.93 2.12; H -3.20 1.10 2.20; H -1.73 0.29 2.82; C -2.70 -1.41 0.19; H -2.12 -2.18 1.16; H -3.76 -1.44 0.48; H -2.51 -2.00 -0.72; Cl -2.58 1.51 -1.07; H -1.74 -2.75 1.82"}]}], "rates": {"°C": [100, 200, 300, 400], "log10_rate_constant_cm3_per_molecule_and_s": {"ωB97M-V": [-15.7, -14.7, -13.9, -13.4], "PW6B95-D3(BJ)": [-14.5, -13.7, -13.1, -12.7], "PBE0-D3(BJ)": [-14.0, -13.3, -12.8, -12.4], "r²SCAN-D4": [-11.8, -11.6, -11.3, -11.2], "CCSD(T)": [-15.8, -14.7, -14.0, -13.4], "range": [4.0, 3.1, 2.7, 2.2]}, "ωB97M-V_log10_chance_per_collision": [-7.0, -6.1, -5.4, -4.8], "ωB97M-V_limited_at_300_°C_by": "a saddle", "ωB97M-V_tunnelling_factor_at_the_highest_saddle": [4.4, 2.4, 1.8, 1.6]}, "run_times": ["search over shapes, conformers and spins, with the learned potential OrbMol-v2, 3 runs (2 to 14 atoms): 12 to 29 s each on 4 vCPUs (AMD EPYC, Intel Xeon).", "ωB97X-D3(BJ) relaxations and vibrations, and single points in four functionals, in PySCF, 2 runs (13 to 14 atoms): 277 to 279 s each on 8 vCPUs (AMD EPYC, Intel Xeon).", "ωB97X-D3(BJ) relaxations and vibrations, and single points in four functionals, in PySCF, 2 runs (1 to 2 atoms): 3 to 8 s each on 4 vCPUs (AMD EPYC).", "search for a reaction's path, with the learned potential OrbMol-v2, 2 runs (15 atoms): 258 to 352 s each on 16 vCPUs (AMD EPYC).", "ωB97X-D3(BJ) saddle search and vibrations, and single points in four functionals, in PySCF (15 atoms): 459 s on 8 vCPUs (AMD EPYC).", "CCSD(T) in a triple-zeta basis, and MP2 in that and a quadruple-zeta one, in PySCF, 3 runs (13 to 15 atoms): 504 to 5,469 s each on 16 vCPUs (AMD EPYC).", "CCSD(T) in a triple-zeta basis, and MP2 in that and a quadruple-zeta one, in PySCF, 2 runs (1 to 2 atoms): 2 to 4 s each on 4 vCPUs (AMD EPYC)."]}